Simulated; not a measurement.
{"formula": "LuAl3(BO3)4", "space_group": "R32", "property": "orbital make-up of the electronic states", "method": {"name": "r²SCAN, with Löwdin's projections of the states", "program": "our DFT code", "known_error": "In our tests on 61 crystals, our DFT code and VASP agreed within 0.05 eV on a centre and 1 point on a share nine times in ten, but another choice of orbitals often changes a share by 10 to 60% of itself, and typically moves a centre by 0.1 eV, or by 0.3 for an early metal's d and 0.7 for a metal's p."}, "notes": ["Our DFT code projects the states on free atoms' orbitals, made orthogonal by Löwdin's method, and our own script averages over energy, so counts and shares are approximate.", "A shell's centre is the mean energy of the middle 80% of its filled states, over all its element's atoms, and its marks are the means around their 10% and 90% points. Its count includes its share of the bonds, so a formally empty shell has one too.", "What a shell has below the lowest energy that is counted, as in the 2s bands of N, O and F, is left out, so its count can be short.", "Energies are from the valence-band top, and states are counted down to −12 eV. A shell may have gaps between its marks, so its centre is a mean and needn't be a level. Weight in a distant band can pull a mark far out, and the centre too.", "The shares of the highest filled and the lowest empty state are means over any states that are degenerate with them. Those within 0.3 eV can differ, since a flatter band nearby can outweigh that state.", "The rest of the states lies in shells that aren't named, such as most elements' outer s, or in no orbital, as between the atoms. Most metals' empty p shells aren't projected on, so their neighbours' counts and shares take in part of that weight.", "The d shell of Lu is wide enough to take in part of the neighbours' states, so its weight in the filled states can be too high.", "r²SCAN puts Lu's filled 4f levels too high, so their centre is too shallow.", "These states are calculated without spin–orbit coupling, which would split Lu 4f.", "The remaining notes are on the crystal's structure and ground state.", "The gap in r²SCAN is typically 20 to 30% too narrow, by our tests."], "structure": {"cell": {"a": 9.263, "c": 7.187}, "sites": [["Lu", "3a", 0, 0, 0], ["Al", "9d", 0.4445, 0, 0], ["B", "3b", 0, 0, 0.5], ["B", "9e", 0.556, 0, 0.5], ["O", "9e", 0.1488, 0, 0.5], ["O", "9e", 0.4079, 0, 0.5], ["O", "18f", 0.0326, 0.8173, 0.186]], "relaxed_in": "r²SCAN", "starting_structure": "a guess, made by putting other elements into another crystal's structure, and relaxing or resizing it with learned potentials"}, "values": {"filled_shells": {"Lu 5d": {"electrons_per_atom": 1.1, "centre_eV": -3.19, "lower_mark_eV": -6.2, "upper_mark_eV": -1.1}, "Lu 4f": {"electrons_per_atom": 14.0, "centre_eV": -2.37, "lower_mark_eV": -2.6, "upper_mark_eV": -1.9}, "Al 3p": {"electrons_per_atom": 0.7, "centre_eV": -4.46, "lower_mark_eV": -7.0, "upper_mark_eV": -1.8}, "B 2p": {"electrons_per_atom": 1.0, "centre_eV": -4.74, "lower_mark_eV": -6.5, "upper_mark_eV": -2.4}, "O 2p": {"electrons_per_atom": 5.0, "centre_eV": -2.98, "lower_mark_eV": -6.5, "upper_mark_eV": -0.6}}, "shares_within_0.3_eV_of_the_valence_band_top_percent": {"O 2p": 96, "B 2p": 1, "Lu 5d": 1, "the rest": 1}, "shares_within_0.3_eV_of_the_conduction_band_bottom_percent": {"Lu 5d": 68, "B 2p": 18, "O 2p": 8, "Al 3p": 1, "the rest": 5}, "shares_of_the_highest_filled_state_percent": {"O 2p": 96, "B 2p": 1, "Lu 4f": 1, "Lu 5d": 1, "the rest": 1}, "shares_of_the_lowest_empty_state_percent": {"Lu 5d": 56, "B 2p": 27, "O 2p": 9, "Al 3p": 2, "the rest": 6}}, "ground_state": {"method": "r²SCAN", "program": "our DFT code", "energy_above_hull_meV_per_atom": 0, "magnetic_order": "none"}, "run_times": {"this_property": ["Our DFT code, r²SCAN single point with density of states (20 atoms, 5×5×5 k-mesh, 11×11×11 k-mesh for the density of states): 17 s on 16 vCPUs (AMD EPYC)."]}}